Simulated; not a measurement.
{"formula": "Gd3AsSe2", "space_group": "Immm", "property": "magnetic ground state among collinear orders", "method": {"name": "r²SCAN", "program": "dft", "known_error": "On compounds whose moments are Gd's in our tests, it told rightly whether a magnet has a net moment or is an antiferromagnet in 74 of 88, and gave a net moment to 14 of the 68 antiferromagnets. Its competing phases and elements may have used any of our builds. Put on one zero, their energies agreed within 0.13 meV per atom in nine of ten, but about one magnetic run in fifty ended in another state."}, "notes": ["The moments are spins alone, and a site's is that within a sphere whose radius is about 0.4 of its atom's shortest bond.", "A label such as Gd1 counts that element's sites, in the structure's order.", "r²SCAN can choose the wrong magnetic order in a metal."], "caution": "Some of these results are doubtful; see the notes after them.", "values": {"magnetic_order": "antiferromagnetic", "kind_of_order_is_decided_in_this_method": true, "net_moment_μB_per_formula_unit": 0.0, "site_moments_μB": {"Gd1": [7.06, -7.06], "Gd2": [7.04, -7.04]}, "list_of_orders": [{"order": "the ground state's order (spins opposed in none of the Gd2–Gd2 pairs at 3.96 Å, half of the Gd1–Gd2 pairs at 4.09 Å, none at 4.24 Å, all of the Gd2–Gd2 pairs at 5.84 Å and all of the Gd1–Gd2 pairs at 5.92 Å)", "energy_meV_per_magnetic_atom": -33}, {"order": "spins opposed in all of the Gd2–Gd2 pairs at 3.96 Å, half of the Gd1–Gd2 pairs at 4.09 Å, all at 4.24 Å, all of the Gd2–Gd2 pairs at 5.84 Å and all of the Gd1–Gd2 pairs at 5.92 Å", "energy_meV_per_magnetic_atom": -31}, {"order": "spins opposed in none of the Gd2–Gd2 pairs at 3.96 Å, half of the Gd1–Gd2 pairs at 4.09 Å, all at 4.24 Å, all of the Gd2–Gd2 pairs at 5.84 Å and none of the Gd1–Gd2 pairs at 5.92 Å", "energy_meV_per_magnetic_atom": -27}, {"order": "parallel spins", "energy_meV_per_magnetic_atom": 0}]}, "structure": {"cell": {"a": 4.141, "b": 5.836, "c": 12.402}, "sites": [["Gd", "2a", 0, 0, 0], ["Gd", "4i", 0, 0, 0.3399], ["As", "2d", 0.5, 0, 0.5], ["Se", "4j", 0.5, 0, 0.1681]], "relaxed_in": "r²SCAN", "starting_structure": "a guess, made by putting other elements into another crystal's structure, and relaxing or resizing it with learned potentials"}, "ground_state": {"method": "r²SCAN", "program": "dft", "energy_above_hull_meV_per_atom": 0}, "notes_on_the_results": {"notes": ["By their coarse meshes of k-points, the list's energies can be several meV off.", "Spins are parallel out to 3.97 Å, and opposed in half of the Gd1–Gd2 pairs at 4.09 Å and in all of the Gd1–Gd1 pairs at 4.14 Å. The spins form alternating (110) layers, 3.4 Å apart. The pairs that Se bridges at over 140° are Gd–Se–Gd at 5.84 Å (176°) and 5.91 Å (179°), all opposed.", "This is the lowest state found from 11 collinear starts. The list's distances and energies, per Gd, are from rougher runs with fewer k-points, on the structure relaxed from parallel spins. With the two compared states relaxed and with the full k-points, this state lies 33 meV per Gd below parallel spins. The list leaves out further states, from −21 up.", "In its magnetic order, a distortion strains the crystal by up to 0.2%, which is averaged out in the structure that is given."]}}